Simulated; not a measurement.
{"material": "Fm-3m NdSb(100) on Immm RbO(001)", "family": "metals on semiconductors and insulators", "design": {"substrate": "RbO", "film": "NdSb", "fit": 1}, "method": "One abrupt interface between two stoichiometric slabs in vacuum, at 0 K, with the film strained to the substrate. Indices are on the axes of each space group's standard setting. Each crystal was relaxed beforehand in r²SCAN+rVV10 in VASP. The learned potential PET-MAD ranked its faces and endings, and with D3 chose the arrangement, and but for magnetic metals and some other magnets set the film's thinning and inner displacements and each slab's far face, which DFT holds as they are. r²SCAN+rVV10 in our DFT code (PAW, 480 eV, dipole correction) relaxed up to 6 Å on each side of the interface, and the same atoms of each slab alone, for up to three pairs of endings. The values are those of the pair with the highest work of separation less the cost of its two cuts, which is the potential's less what the bare slabs gain in DFT. Band edges are those of the unstrained bulk crystals in HSE06, plus any spin–orbit shift from r²SCAN in VASP, lined up by the atoms' potentials in each slab's middle, and followed to the interface along any field there.", "check_against_measurements": {"summary": "The barriers were compared with published measurements on 249 pairs, whatever face was measured and with a pair's two barriers related by its measured gap, and were 0.45 eV off for electrons and 0.53 for holes (root mean square), with the largest misses on wide gaps. Their differences between two substrates under one metal beat predicting none, though for electrons only narrowly without the gaps of over 5 eV, but those between two metals on one substrate didn't: they were 0.44 eV off against 0.38, though 70% of those measured at 0.2 eV or more had the right sign. The works were compared with those of 62 pairs, mostly from liquid drops on ceramics or glass and then raised by 28% (the median by which the solid metals' calculated surface energies exceed their liquids' measured surface tensions), and were 0.76 J/m² too high on average, most of all on nitrides, SiC and diamond, and their differences were worse than predicting none (1.04 against 0.54 J/m²). The dipole is unchecked. Where two metals' barriers were calculated to differ by 0.65 eV or more, the measured difference was typically a third of that, so a ranking of metals is the calculation's, and may not hold in real contacts. The 25 electron barriers that were calculated at 0.6 eV or less, with 1.5 eV or more for holes, were 0.5 eV too low on average. About a fifth of the library was added after this comparison: most of its magnets, ordered alloys and semimetals, every crystal of over 24 atoms, and those with Pr, Nd or a noble gas. Eleven electron barriers with those metals, seven of them Cr's, were then 0.77 eV off, or 0.43 without Cr on BN, which was 2.2 eV too low. Three more were stopped unfinished.", "properties": {"electron barrier": {"bar": "missed, with an error in a change of substrate of 0.63 eV, against a bar of 0.40 and 1.31 for predicting no change", "least_change_taken_as_resolved": "0.65 eV"}, "hole barrier": {"bar": "missed, with an error in a change of substrate of 0.80 eV, against a bar of 0.40 and 1.71 for predicting no change", "least_change_taken_as_resolved": "0.8 eV"}}, "failed": {"a barrier's change between two metals on one substrate": "an error of 0.44 eV, against a bar of 0.40 and 0.38 for predicting no change", "work of separation": "an error in a change of 1.04 J/m², against a bar of 0.45 and 0.54 for predicting no change"}}, "known_limit": "Against measurements of liquid metals on crystals with a gap, this method's works of separation did worse than predicting no change. They are those of ideal, clean faces, and can be many times the measured ones, above all on diamond, SiC and nitrides. Our DFT code often warns that a k-mesh, which is shifted off Γ, lacks the crystal's symmetry. For 107 bulk crystals with that warning, the HSE06 gaps were within 0.1 eV of VASP's. Its effect on the slabs is untested.", "warnings": ["The 4f electrons of Nd are held in the core, as for a trivalent atom, by pslibrary's PAW files with an added f projector that was set by agreement with VASP.", "Nothing tests how far the two crystals would react in time, or whether this interface could be grown. Other faces, endings or oxygen contents can give very different values."], "caution": "Some of these results are doubtful; see the notes after them.", "substrate": {"formula": "RbO", "space_group": "Immm", "lattice_lengths_A": [4.14, 5.951, 7.025], "face": "(001)", "cells_in_the_ending": 1, "outer_planes_before_relaxing": "Rb, O₂ at 1.7 Å (the cut goes through a plane of Rb₂, and leaves it partly filled, with Rb)", "on_the_relaxed_bare_face": "each element's outermost atom lies at a depth of 0.0 Å for Rb and 1.5 Å for O", "hse06_gap_eV": 3.5, "r2scan_rvv10_gap_without_spin_orbit_coupling_eV": 2.21, "spin_orbit_coupling_included": true, "bare_ionisation_energy_eV": 2.17, "bare_electron_affinity_eV": -1.33}, "film": {"formula": "NdSb", "space_group": "Fm-3m", "lattice_lengths_A": [6.386, 6.386, 6.386], "face": "(100)", "cells_in_the_ending": 1, "outer_planes_before_relaxing": "NdSb, NdSb at 3.2 Å", "on_the_relaxed_bare_face": "each element's outermost atom lies at a depth of 0.0 Å for Sb and 0.2 Å for Nd", "note": "The lattice lengths are the unstrained crystal's, and the bare levels the strained film's.", "bare_work_function_eV": 3.97}, "fit": "6 cells of NdSb(100) on 5 of RbO(001), with [01-3] along [2-10], in 123.2 Å² and 168 atoms; the film is strained by +2.5% and −1.8% in the plane and +0.2% along its normal", "values": {"electron_barrier_eV": 2.66, "hole_barrier_eV": 0.84, "work_of_separation_J_per_m2": 0.34, "shortest_distance_across_A": 3.77, "interface_dipole_eV": 2.64}, "standard_errors": {"electron_barrier_eV": 0.2, "hole_barrier_eV": 0.2, "interface_dipole_eV": 0.2}, "definitions": {"electron_barrier_eV": "The substrate's conduction edge less the Fermi level.", "hole_barrier_eV": "The Fermi level less the substrate's valence edge.", "work_of_separation_J_per_m2": "The energy to part the interface into two relaxed slabs, with the film still strained.", "shortest_distance_across_A": "The shortest distance between an atom of the substrate and one of the film.", "interface_dipole_eV": "How far joining raises the film's levels against the substrate's, from where a common vacuum level puts them.", "standard_errors": "Rough allowances for tied endings, a field in a slab, charge in r²SCAN's bands or a semimetal's gap on the k-mesh. They aren't statistical, and leave out the method's own error."}, "search": ["the learned potential PET-MAD, with D3's dispersion, relaxed 32 placings, and has a work of separation of 0.38 J/m² for this one", "RbO ends, before relaxing and in one cell of its face, in Rb, O₂ at 1.7 Å (the cut goes through a plane of Rb₂, and leaves it partly filled, with Rb)", "NdSb ends, before relaxing and in one cell of its face, in NdSb, NdSb at 3.2 Å", "the potential has no spin, and was given La in place of Nd"], "other_endings": [], "bonding": "shortest distance across 3.77 Å (Sb–Rb, the film's atom first); contacts within 1.17 times their covalent radii and 0.7 Å of both atoms' shortest: Sb–Rb 3.2 per nm² at 3.77–4.10 Å, Nd–Rb 4.1 per nm² at 3.97–4.50 Å", "structure": {"cell_A": [[-8.28, 5.951, 0.0], [-4.14, -11.902, 0.0], [0.0, 0.0, 48.0]], "symbols": "Rb O O Rb Rb O O Rb Rb O O Rb Rb O O Rb Rb O O Rb Rb O O Rb Rb O O Rb Rb O O Rb Rb O O Rb Rb O O Rb Rb O O Rb Rb O O Rb Rb O O Rb Rb O O Rb Rb O O Rb Rb O O Rb Rb O O Rb Rb O O Rb Rb O O Rb Rb O O Rb Rb O O Rb Rb O O Rb Rb O O Rb Rb O O Rb Rb O O Rb Rb O O Rb Rb O O Rb Rb O O Rb Rb O O Rb Rb O O Rb Nd Sb Nd Sb Nd Sb Nd Sb Nd Sb Nd Sb Nd Sb Nd Sb Nd Sb Nd Sb Nd Sb Nd Sb Nd Sb Nd Sb Nd Sb Nd Sb Nd Sb Nd Sb Nd Sb Nd Sb Nd Sb Nd Sb Nd Sb Nd Sb", "substrate_atoms": 120, "positions_from_the_learned_potential_A": [[-4.15, -5.96, 6.97], [-6.22, -0.76, 8.55], [-6.22, -5.2, 8.55], [-4.15, -5.95, 10.28], [-6.21, -2.98, 10.17], [-4.14, -3.73, 11.98], [-4.14, -2.23, 11.97], [-6.21, -2.98, 13.68], [-4.14, -5.95, 13.75], [-6.21, -0.76, 15.47], [-6.21, -5.19, 15.47], [-4.14, -5.95, 17.2], [-6.21, -2.98, 17.26], [-4.14, -3.73, 18.99], [-4.14, -2.22, 18.99], [-6.21, -2.98, 20.71], [-4.14, -5.95, 20.77], [-6.21, -0.75, 22.45], [-6.21, -5.2, 22.45], [-4.14, -5.95, 24.31], [-6.21, -2.97, 24.18], [-8.31, -3.71, 25.88], [-8.3, -2.22, 25.86], [-6.23, -2.97, 27.51], [-4.15, -0.01, 6.97], [-10.36, -6.71, 8.55], [-6.22, 0.75, 8.55], [-4.15, 0.0, 10.28], [-6.21, 2.97, 10.17], [-4.14, 2.22, 11.98], [-8.28, -8.18, 11.97], [-6.21, 2.98, 13.68], [-4.14, 0.0, 13.75], [-10.35, -6.71, 15.47], [-6.21, 0.76, 15.47], [-4.14, 0.0, 17.2], [-6.21, 2.98, 17.26], [-4.14, 2.22, 18.99], [-8.28, -8.17, 18.99], [-6.21, 2.98, 20.71], [-4.14, 0.0, 20.77], [-10.35, -6.7, 22.45], [-6.21, 0.74, 22.45], [-4.13, -0.01, 24.32], [-6.18, 2.98, 24.17], [-8.23, 2.22, 25.85], [-8.23, 3.71, 25.87], [-6.14, 2.94, 27.54], [-8.29, -0.01, 6.97], [-2.08, -0.76, 8.55], [-2.08, -5.2, 8.55], [-8.29, 0.0, 10.28], [-2.07, -2.98, 10.17], [-8.28, 2.22, 11.98], [-8.28, 3.72, 11.97], [-2.07, -2.98, 13.68], [-8.28, 0.0, 13.75], [-2.07, -0.76, 15.47], [-2.07, -5.19, 15.47], [-8.28, 0.0, 17.2], [-2.07, -2.98, 17.26], [-8.28, 2.22, 18.99], [-8.28, 3.73, 18.99], [-2.07, -2.98, 20.71], [-8.28, 0.0, 20.77], [-2.07, -0.76, 22.45], [-2.07, -5.2, 22.45], [-8.27, -0.0, 24.32], [-2.04, -2.98, 24.18], [-4.13, -3.72, 25.86], [-4.12, -2.24, 25.86], [-2.02, -3.02, 27.51], [-0.01, -0.01, 6.97], [-6.22, -6.71, 8.55], [-2.08, 0.75, 8.55], [-0.01, 0.0, 10.28], [-6.21, -8.93, 10.17], [-4.14, -9.68, 11.98], [-4.14, -8.18, 11.97], [-6.21, -8.93, 13.68], [-0.0, 0.0, 13.75], [-6.21, -6.71, 15.47], [-2.07, 0.76, 15.47], [-0.0, 0.0, 17.2], [-6.21, -8.93, 17.26], [-4.14, -9.68, 18.99], [-4.14, -8.17, 18.99], [-6.21, -8.93, 20.71], [-0.0, -0.0, 20.77], [-6.21, -6.7, 22.45], [-2.06, 0.74, 22.46], [-12.41, -5.95, 24.33], [-6.19, -8.93, 24.16], [-4.11, 2.24, 25.83], [-8.25, -8.18, 25.86], [-6.19, -8.91, 27.53], [-8.29, -5.96, 6.97], [-10.36, -0.76, 8.55], [-10.36, -5.2, 8.55], [-8.29, -5.95, 10.28], [-10.35, -2.98, 10.17], [-8.28, -3.73, 11.98], [-8.28, -2.23, 11.97], [-10.35, -2.98, 13.68], [-8.28, -5.95, 13.75], [-10.35, -0.76, 15.47], [-10.35, -5.19, 15.47], [-8.28, -5.95, 17.2], [-10.35, -2.98, 17.26], [-8.28, -3.73, 18.99], [-8.28, -2.22, 18.99], [-10.35, -2.98, 20.71], [-8.28, -5.95, 20.77], [-10.35, -0.75, 22.45], [-10.35, -5.21, 22.45], [-8.28, -5.94, 24.33], [-10.35, -2.97, 24.17], [-4.13, -9.67, 25.87], [-4.14, -8.18, 25.84], [-10.4, -2.92, 27.56], [-8.51, -0.0, 40.86], [-5.41, -1.0, 41.03], [-5.4, -1.0, 37.71], [-8.51, -0.01, 37.68], [-8.51, -0.0, 34.41], [-5.41, -0.99, 34.46], [-5.4, -0.96, 31.32], [-8.51, 0.0, 30.86], [-10.58, -5.95, 40.86], [-7.48, -6.95, 41.03], [-7.47, -6.96, 37.71], [-10.58, -5.96, 37.68], [-10.58, -5.96, 34.41], [-7.48, -6.94, 34.46], [-7.47, -6.93, 31.32], [-10.58, -5.95, 30.97], [-4.37, -7.94, 40.86], [-9.55, -2.98, 41.03], [-9.54, -2.99, 37.71], [-4.37, -7.94, 37.68], [-4.37, -7.95, 34.41], [-9.55, -2.98, 34.48], [-9.54, -2.97, 31.37], [-4.37, -7.96, 30.99], [-6.44, -3.97, 40.86], [-3.34, -4.96, 41.03], [-3.33, -4.97, 37.71], [-6.44, -3.98, 37.68], [-6.43, -3.97, 34.43], [-3.33, -4.97, 34.46], [-3.34, -4.99, 31.32], [-6.43, -3.95, 31.1], [-2.3, -1.99, 40.86], [-7.48, 2.97, 41.03], [-7.47, 2.96, 37.71], [-2.3, -1.99, 37.68], [-2.31, -1.99, 34.43], [-7.48, 2.97, 34.48], [-7.49, 2.97, 31.36], [-2.32, -2.0, 31.08], [-4.37, 1.98, 40.86], [-5.41, -10.91, 41.03], [-5.4, -10.92, 37.71], [-4.37, 1.97, 37.68], [-4.36, 1.98, 34.41], [-5.41, -10.92, 34.46], [-5.41, -10.93, 31.32], [-4.36, 2.01, 30.99]], "relaxed_positions_A": [[-4.15, -5.96, 6.97], [-6.22, -0.76, 8.55], [-6.22, -5.2, 8.55], [-4.15, -5.95, 10.28], [-6.21, -2.98, 10.17], [-4.14, -3.73, 11.98], [-4.14, -2.23, 11.97], [-6.21, -2.98, 13.68], [-4.14, -5.95, 13.75], [-6.21, -0.76, 15.47], [-6.21, -5.19, 15.47], [-4.14, -5.95, 17.2], [-6.21, -2.98, 17.26], [-4.14, -3.73, 18.99], [-4.14, -2.22, 18.99], [-6.21, -2.98, 20.71], [-4.14, -5.95, 20.77], [-6.21, -0.75, 22.48], [-6.21, -5.2, 22.48], [-4.14, -5.95, 24.32], [-6.22, -2.98, 24.15], [-8.31, -3.71, 25.85], [-8.31, -2.24, 25.85], [-6.23, -2.99, 27.49], [-4.15, -0.01, 6.97], [-10.36, -6.71, 8.55], [-6.22, 0.75, 8.55], [-4.15, 0.0, 10.28], [-6.21, 2.97, 10.17], [-4.14, 2.22, 11.98], [-8.28, -8.18, 11.97], [-6.21, 2.98, 13.68], [-4.14, 0.0, 13.75], [-10.35, -6.71, 15.47], [-6.21, 0.76, 15.47], [-4.14, 0.0, 17.2], [-6.21, 2.98, 17.26], [-4.14, 2.22, 18.99], [-8.28, -8.17, 18.99], [-6.21, 2.98, 20.71], [-4.14, 0.0, 20.77], [-10.35, -6.69, 22.47], [-6.21, 0.74, 22.48], [-4.13, -0.0, 24.33], [-6.18, 2.98, 24.14], [-8.23, 2.24, 25.85], [-8.24, 3.71, 25.85], [-6.14, 2.97, 27.52], [-8.29, -0.01, 6.97], [-2.08, -0.76, 8.55], [-2.08, -5.2, 8.55], [-8.29, 0.0, 10.28], [-2.07, -2.98, 10.17], [-8.28, 2.22, 11.98], [-8.28, 3.72, 11.97], [-2.07, -2.98, 13.68], [-8.28, 0.0, 13.75], [-2.07, -0.76, 15.47], [-2.07, -5.19, 15.47], [-8.28, 0.0, 17.2], [-2.07, -2.98, 17.26], [-8.28, 2.22, 18.99], [-8.28, 3.73, 18.99], [-2.07, -2.98, 20.71], [-8.28, 0.0, 20.77], [-2.07, -0.75, 22.48], [-2.07, -5.2, 22.48], [-8.28, 0.0, 24.33], [-2.05, -2.98, 24.15], [-4.13, -3.72, 25.85], [-4.13, -2.25, 25.85], [-2.03, -2.98, 27.49], [-0.01, -0.01, 6.97], [-6.22, -6.71, 8.55], [-2.08, 0.75, 8.55], [-0.01, 0.0, 10.28], [-6.21, -8.93, 10.17], [-4.14, -9.68, 11.98], [-4.14, -8.18, 11.97], [-6.21, -8.93, 13.68], [0.0, 0.0, 13.75], [-6.21, -6.71, 15.47], [-2.07, 0.76, 15.47], [0.0, 0.0, 17.2], [-6.21, -8.93, 17.26], [-4.14, -9.68, 18.99], [-4.14, -8.17, 18.99], [-6.21, -8.93, 20.71], [0.0, 0.0, 20.77], [-6.21, -6.69, 22.47], [-2.07, 0.74, 22.48], [-12.41, -5.95, 24.33], [-6.2, -8.93, 24.14], [-4.11, 2.25, 25.84], [-8.25, -8.18, 25.85], [-6.2, -8.91, 27.52], [-8.29, -5.96, 6.97], [-10.36, -0.76, 8.55], [-10.36, -5.2, 8.55], [-8.29, -5.95, 10.28], [-10.35, -2.98, 10.17], [-8.28, -3.73, 11.98], [-8.28, -2.23, 11.97], [-10.35, -2.98, 13.68], [-8.28, -5.95, 13.75], [-10.35, -0.76, 15.47], [-10.35, -5.19, 15.47], [-8.28, -5.95, 17.2], [-10.35, -2.98, 17.26], [-8.28, -3.73, 18.99], [-8.28, -2.22, 18.99], [-10.35, -2.98, 20.71], [-8.28, -5.95, 20.77], [-10.35, -0.74, 22.47], [-10.35, -5.21, 22.47], [-8.28, -5.95, 24.33], [-10.36, -2.98, 24.14], [-4.14, -9.66, 25.86], [-4.14, -8.19, 25.84], [-10.4, -2.95, 27.53], [-8.51, 0.0, 40.74], [-5.41, -0.99, 40.91], [-5.4, -1.0, 37.59], [-8.51, -0.0, 37.57], [-8.51, -0.0, 34.39], [-5.41, -0.99, 34.42], [-5.4, -0.98, 31.37], [-8.51, -0.0, 31.06], [-10.58, -5.95, 40.74], [-7.48, -6.94, 40.91], [-7.47, -6.95, 37.59], [-10.58, -5.95, 37.57], [-10.58, -5.96, 34.39], [-7.47, -6.95, 34.42], [-7.48, -6.93, 31.36], [-10.58, -5.96, 31.07], [-4.37, -7.93, 40.74], [-9.55, -2.97, 40.91], [-9.54, -2.98, 37.59], [-4.37, -7.94, 37.57], [-4.37, -7.94, 34.39], [-9.55, -2.98, 34.44], [-9.54, -2.98, 31.41], [-4.37, -7.95, 31.07], [-6.44, -3.96, 40.74], [-3.34, -4.96, 40.91], [-3.33, -4.97, 37.59], [-6.44, -3.97, 37.57], [-6.44, -3.97, 34.4], [-3.33, -4.97, 34.42], [-3.34, -4.98, 31.36], [-6.44, -3.96, 31.13], [-2.3, -1.98, 40.74], [-7.48, 2.98, 40.91], [-7.47, 2.97, 37.59], [-2.3, -1.99, 37.57], [-2.31, -1.99, 34.4], [-7.47, 2.97, 34.44], [-7.49, 2.97, 31.4], [-2.31, -2.0, 31.13], [-4.37, 1.99, 40.74], [-5.41, -10.91, 40.91], [-5.4, -10.92, 37.59], [-4.37, 1.98, 37.57], [-4.37, 1.98, 34.39], [-5.4, -10.92, 34.42], [-5.4, -10.93, 31.36], [-4.36, 1.99, 31.07]], "largest_force_eV_per_A": 0.014}, "notes_on_the_results": {"warnings": ["Alone, the slab of RbO has states deep in its gap, as a face that isn't fully reconstructed does. Its bare levels, the dipole and the work may therefore be far from a real surface's, and so may the line-up where the crystals hardly bond.", "The Fermi level has reached r²SCAN's own valence band, whose carriers hold it back, so the barriers are less sure. The edges are read just behind the relaxed atoms.", "NdSb has few states at its Fermi level, which its faces, strain or doping can therefore move, and it's calculated without spin–orbit coupling."]}, "run_times": ["structure search with the learned potential PET-MAD and D3 (168 atoms): 328 s on 16 vCPUs (AMD EPYC).", "r²SCAN+rVV10 potentials and edges of a bulk crystal in our DFT code (4 atoms): 5 s on 16 vCPUs (AMD EPYC).", "HSE06 band edges of a bulk crystal in our DFT code (4 atoms): 6 s on 16 vCPUs (AMD EPYC).", "r²SCAN+rVV10 relaxation of a slab in our DFT code, 2 runs (120 to 168 atoms): 893 to 4,342 s each on 16 vCPUs (AMD EPYC, Intel Xeon).", "r²SCAN+rVV10 single point of a slab in our DFT code, 2 runs (120 to 168 atoms): 636 to 9,622 s each on 60 vCPUs (Intel Xeon).", "r²SCAN+rVV10 relaxation of a slab in our DFT code (48 atoms): 57 s on 16 vCPUs (AMD EPYC).", "r²SCAN+rVV10 single point of a slab in our DFT code (48 atoms): 213 s on 16 vCPUs (Intel Xeon)."]}